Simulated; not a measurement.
{"material": "I4/mmm NbGa₃(112) on P-3m1 GeSb₄Te₇(0001)", "family": "metals on semiconductors and insulators", "design": {"substrate": "GeSb4Te7", "film": "NbGa3", "fit": 1}, "method": "Our DFT code. r²SCAN+rVV10 with PAW at 480 eV and a dipole correction, on two stoichiometric slabs that meet at one interface, in vacuum. A metal's slab is about 12 Å thick, and another's about 18 to 22 Å, or less in the densest crystals. The learned potential PET-MAD, with D3, thins the strained film, relaxes each slab's far face, and searches the placings of a few stored endings. It moves a magnetic metal, and some other magnets, only as a whole, and those thin as a usual metal does. For up to three pairs of endings, DFT then relaxes up to 6 Å on each side of the interface, with the rest of the film rigid, and the same atoms of each slab alone. The values are those of the pair with the highest work of separation less the cost of its two cuts, which is the potential's less what the bare slabs gain in DFT. Band edges are the unstrained bulk crystals' in HSE06, plus spin–orbit shifts from r²SCAN in VASP where an element is as heavy as Cu (in a magnet, only with Se, Br, Te or I). They are lined up by the atoms' potentials in each slab's middle, and followed to the interface along any field there. Where a metal's carriers enter r²SCAN's own bands, they are read just behind the relaxed atoms. The crystals were relaxed once beforehand in VASP's r²SCAN+rVV10, and PET-MAD ranked their faces.", "check_against_measurements": {"summary": "The barriers were compared with published measurements on 249 pairs, whatever face was measured and with a pair's two barriers related by its measured gap, and were 0.45 eV off for electrons and 0.53 for holes (root mean square), with the largest misses on wide gaps. Their differences between two substrates under one metal beat predicting none, though for electrons only narrowly without the gaps of over 5 eV, but those between two metals on one substrate didn't: they were 0.44 eV off against 0.38, though 70% of those measured at 0.2 eV or more had the right sign. The works were compared with those of 62 pairs, mostly from liquid drops on ceramics or glass and then raised by 28% (the median by which the solid metals' calculated surface energies exceed their liquids' measured surface tensions), and were 0.76 J/m² too high on average, most of all on nitrides, SiC and diamond, and their differences were worse than predicting none (1.04 against 0.54 J/m²). The dipole is unchecked. Where two metals' barriers were calculated to differ by 0.65 eV or more, the measured difference was typically a third of that, so a ranking of metals is the calculation's, and may not hold in real contacts. The 25 electron barriers that were calculated at 0.6 eV or less, with 1.5 eV or more for holes, were 0.5 eV too low on average. About a fifth of the library was added after this comparison: most of its magnets, ordered alloys and semimetals, every crystal of over 24 atoms, and those with Pr, Nd or a noble gas. Eleven electron barriers with those metals, seven of them Cr's, were then 0.77 eV off, or 0.43 without Cr on BN, which was 2.2 eV too low. Three more were stopped unfinished.", "properties": {"electron barrier": {"bar": "missed, with an error in a change of substrate of 0.63 eV, against a bar of 0.40 and 1.31 for predicting no change", "least_change_taken_as_resolved": "0.65 eV"}, "hole barrier": {"bar": "missed, with an error in a change of substrate of 0.80 eV, against a bar of 0.40 and 1.71 for predicting no change", "least_change_taken_as_resolved": "0.8 eV"}}, "failed": {"a barrier's change between two metals on one substrate": "an error of 0.44 eV, against a bar of 0.40 and 0.38 for predicting no change", "work of separation": "an error in a change of 1.04 J/m², against a bar of 0.45 and 0.54 for predicting no change"}}, "known_limit": "Against measurements of liquid metals on crystals with a gap, this method's works of separation did worse than predicting no change. They are those of ideal, clean faces, and can be many times the measured ones, above all on diamond, SiC and nitrides.", "no_result": "The band edges of bulk GeSb₄Te₇ couldn't be calculated, so no DFT was run on the interface. The electrons did not reach self-consistency.", "run_times": ["structure search with the learned potential PET-MAD and D3 (132 atoms): 154 s on 16 vCPUs (Intel Xeon).", "r²SCAN+rVV10 potentials and edges of a bulk crystal in our DFT code (12 atoms): 17 s on 16 vCPUs (AMD EPYC).", "HSE06 band edges of a bulk crystal in our DFT code (12 atoms): 36 s on 16 vCPUs (AMD EPYC).", "a step, with no result: 393 s on 16 vCPUs (AMD EPYC)."]}